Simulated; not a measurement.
{"material": "amorphous Si₇₀Sc₂₀Ti₁₀ oxide", "family": "silicate, aluminate and oxynitride glasses", "design": {"Al": 0, "Mg": 0, "Sr": 0, "La": 0, "Y": 0, "Sc": 20, "Ta": 0, "Ti": 10, "nitrogen": 0}, "nominal_atomic_percent": {"Si": 24.14, "Sc": 6.9, "Ti": 3.45, "O": 65.52}, "method": "One small cell of this glass, which a learned potential quenched from the melt. r²SCAN in the DFT code relaxed the atoms without spin, in a cell whose volume the potential had set, and HSE06 was run on the result. A gap lies between a cell's highest filled and lowest empty levels at Γ, so tail and defect states count. The formation energy is from the elements' crystals and O₂ and N₂ molecules, with no correction. The quench is many orders of magnitude faster than any real melt's, and the glass has no hydrogen or pores, so a deposited film may be denser or lighter. This composition may crystallise or unmix when it is really melted.", "check_against_measurements": "None of these values has been checked against measurements.", "atoms_in_the_cell": {"O": 52, "Sc": 4, "Si": 20, "Ti": 3}, "shows_crystalline_order": false, "formation_energy_ev_per_atom": -3.0, "r2scan_gap_ev": 3.024, "hse06_gap_ev": 4.283, "relaxation": {"converged": true, "steps": 8, "energy_change_ev": -0.149, "largest_force_left_ev_per_angstrom": 0.056}, "structure_from_the_learned_potential": {"cubic_cell_side_angstrom": 10.542, "positions_angstrom": {"O": [[3.708, 6.822, 2.355], [7.113, 5.302, 10.473], [6.264, 3.045, 4.884], [0.87, 3.026, 4.114], [9.276, 5.614, 8.938], [8.958, 9.614, 8.651], [2.739, 1.049, 8.829], [2.181, 5.179, 5.014], [9.079, 4.13, 3.326], [2.785, 10.47, 5.128], [4.74, 4.642, 6.173], [1.284, 1.7, 6.443], [4.722, 9.322, 8.978], [8.722, 3.288, 10.175], [8.279, 6.662, 3.154], [2.302, 4.777, 1.611], [0.286, 3.909, 7.01], [8.193, 6.343, 5.834], [5.855, 9.807, 2.524], [0.294, 6.058, 3.368], [6.811, 8.58, 7.626], [4.038, 1.112, 2.983], [0.074, 10.289, 5.047], [3.505, 2.412, 5.115], [0.41, 6.793, 6.001], [5.507, 0.238, 4.958], [6.597, 8.217, 4.579], [0.286, 1.199, 9.016], [8.238, 0.123, 6.296], [2.095, 7.761, 4.118], [1.319, 7.995, 1.656], [7.094, 8.583, 10.221], [4.742, 5.078, 0.781], [5.044, 4.358, 8.867], [2.77, 3.659, 7.534], [9.648, 5.376, 1.07], [4.71, 0.636, 0.51], [1.04, 3.709, 9.846], [1.269, 6.698, 10.026], [5.395, 6.836, 9.298], [8.056, 10.168, 3.864], [10.151, 2.075, 2.042], [1.361, 9.851, 7.349], [3.348, 9.382, 2.178], [1.384, 9.439, 9.945], [6.177, 5.698, 4.297], [6.745, 0.635, 8.148], [9.112, 1.865, 4.568], [9.717, 8.215, 0.187], [4.326, 4.357, 3.361], [5.005, 2.256, 7.443], [8.646, 0.094, 0.489]], "Sc": [[6.485, 1.679, 6.247], [4.751, 0.708, 9.1], [9.68, 5.693, 6.972], [9.675, 1.697, 0.197]], "Si": [[1.39, 0.143, 5.957], [7.706, 9.95, 7.698], [1.233, 6.474, 4.673], [7.351, 6.746, 4.54], [3.816, 5.226, 2.093], [5.359, 4.375, 4.658], [5.569, 5.399, 9.993], [8.629, 4.877, 10.197], [9.105, 0.288, 4.89], [2.641, 8.014, 2.602], [8.58, 9.261, 10.235], [3.924, 0.952, 4.564], [0.793, 8.129, 0.142], [6.499, 9.693, 3.974], [4.404, 3.773, 7.5], [9.954, 2.755, 3.469], [5.957, 8.323, 9.047], [4.496, 10.501, 1.925], [9.425, 5.604, 2.771], [1.474, 0.041, 8.81]], "Ti": [[1.165, 2.809, 8.158], [1.955, 3.43, 5.49], [1.045, 5.125, 0.375]]}}, "structure_relaxed_by_dft": {"cubic_cell_side_angstrom": 10.542, "positions_angstrom": {"O": [[3.715, 6.801, 2.336], [7.112, 5.286, 10.484], [6.255, 3.055, 4.88], [0.8, 3.083, 4.173], [9.3, 5.586, 8.988], [8.955, 9.638, 8.633], [2.787, 1.019, 8.802], [2.16, 5.198, 5.038], [9.025, 4.134, 3.346], [2.745, 10.47, 5.156], [4.717, 4.658, 6.139], [1.262, 1.728, 6.454], [4.737, 9.324, 8.969], [8.724, 3.262, 10.213], [8.285, 6.676, 3.17], [2.283, 4.788, 1.57], [0.301, 3.963, 7.038], [8.227, 6.274, 5.843], [5.809, 9.728, 2.564], [0.281, 6.036, 3.419], [6.831, 8.556, 7.622], [4.007, 1.054, 2.988], [0.056, 10.3, 5.05], [3.497, 2.4, 5.108], [0.437, 6.868, 6.019], [5.481, 0.225, 4.975], [6.667, 8.223, 4.65], [0.344, 1.263, 9.068], [8.214, 0.095, 6.278], [2.093, 7.764, 4.082], [1.305, 7.905, 1.612], [7.101, 8.619, 10.197], [4.715, 5.048, 0.736], [5.096, 4.367, 8.817], [2.798, 3.658, 7.529], [9.654, 5.365, 1.095], [4.759, 0.598, 0.533], [1.05, 3.758, 9.819], [1.28, 6.698, 9.953], [5.397, 6.84, 9.295], [8.034, 10.221, 3.833], [10.151, 2.062, 2.108], [1.292, 9.875, 7.371], [3.31, 9.348, 2.103], [1.393, 9.461, 9.957], [6.18, 5.709, 4.284], [6.727, 0.616, 8.123], [9.079, 1.886, 4.628], [9.728, 8.188, 0.12], [4.336, 4.35, 3.323], [5.045, 2.272, 7.413], [8.693, 0.07, 0.502]], "Sc": [[6.497, 1.673, 6.224], [4.779, 0.697, 9.121], [9.725, 5.774, 7.028], [9.704, 1.693, 0.249]], "Si": [[1.356, 0.168, 5.986], [7.691, 9.938, 7.686], [1.234, 6.507, 4.688], [7.376, 6.73, 4.563], [3.805, 5.213, 2.055], [5.353, 4.382, 4.637], [5.582, 5.396, 9.973], [8.634, 4.849, 10.233], [9.088, 0.294, 4.892], [2.625, 7.975, 2.558], [8.596, 9.266, 10.212], [3.888, 0.928, 4.569], [0.8, 8.118, 0.094], [6.499, 9.68, 3.995], [4.429, 3.775, 7.465], [9.899, 2.768, 3.502], [5.968, 8.321, 9.033], [4.484, 10.457, 1.924], [9.416, 5.599, 2.791], [1.486, 0.071, 8.819]], "Ti": [[1.199, 2.862, 8.155], [1.956, 3.444, 5.474], [1.026, 5.162, 0.344]]}}, "run_times": ["a learned potential's quench at 7 K/ps in LAMMPS, 4 melts to a run, 4 runs (400 to 403 atoms): 2,982 to 4,241 s each on 4 vCPUs (AMD EPYC, Intel Xeon).", "a learned potential's quench of 6 small cells in LAMMPS (81 atoms): 194 s on 4 vCPUs (AMD EPYC).", "r²SCAN relaxation, 6 runs (79 to 81 atoms): 46 to 138 s each on 16 vCPUs (Intel Xeon).", "r²SCAN single point, 6 runs (79 to 81 atoms): 8 to 16 s each on 16 vCPUs (Intel Xeon).", "HSE06 single point, 6 runs (79 to 81 atoms): 12 to 58 s each on 16 vCPUs (AMD EPYC, Intel Xeon)."]}